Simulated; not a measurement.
{"formula": "Ba6Bi2Al12O27", "space_group": "R3", "property": "band gap", "method": {"name": "HSE06, without phonons or spin–orbit coupling, but for the values that name the coupling", "program": "dft", "known_error": "In our tests on 56 compounds of Tl, Pb or Bi, HSE06 without spin–orbit coupling missed the measured gap by 0.5 eV on average, and was usually too wide."}, "notes": ["The change that spin–orbit coupling makes to the gap is from HSE06 made self-consistent with it.", "HSE06's band edges weren't searched for again with the coupling, so its gap with that may really be narrower.", "In our tests on 16 gaps under 4 eV, HSE06 with the coupling was 0.2 eV narrower than measured on average, and it can be 1 eV narrower in an ionic crystal.", "Coordinates of k are in the reciprocal axes of the conventional cell."], "caution": "The crystal's structure or ground state is in some doubt; see the notes after the results.", "structure": {"cell": {"a": 18.241, "c": 7.383}, "sites": [["Ba", "9b", 0.0808, 0.517, 0], ["Ba", "9b", 0.1878, 0.7721, 0.8231], ["Bi", "3a", 0, 0, 0.0215], ["Bi", "3a", 0, 0, 0.432], ["Al", "9b", 0.0163, 0.2772, 0.9434], ["Al", "9b", 0.0719, 0.682, 0.2079], ["Al", "9b", 0.0798, 0.885, 0.7808], ["Al", "9b", 0.1918, 0.0792, 0.7097], ["O", "9b", 0.015, 0.7242, 0.3131], ["O", "9b", 0.0243, 0.1422, 0.6389], ["O", "9b", 0.0551, 0.3754, 0.837], ["O", "9b", 0.0615, 0.592, 0.3146], ["O", "9b", 0.0816, 0.5127, 0.6184], ["O", "9b", 0.089, 0.0041, 0.2302], ["O", "9b", 0.137, 0.3969, 0.5049], ["O", "9b", 0.1441, 0.1211, 0.8584], ["O", "9b", 0.181, 0.7594, 0.2011]], "relaxed_in": "r²SCAN", "starting_structure": "a guess, made by putting other elements into another crystal's structure, and relaxing or resizing it with learned potentials"}, "values": {"band_gap_eV": 4.72, "gap_type": "direct", "valence_top_at": "zone-boundary point k = (0.5, 0.5, 0)", "conduction_bottom_at": "zone-boundary point k = (0.5, 0.5, 0)", "least_direct_gap_eV": 4.72, "band_gap_with_spin_orbit_eV": 4.15, "least_direct_gap_with_spin_orbit_eV": 4.15}, "ground_state": {"method": "r²SCAN", "program": "dft", "energy_above_hull_meV_per_atom": 0, "band_gap_eV": 3.96, "band_gap_with_spin_orbit_eV": 3.39, "magnetic_order": "none"}, "notes_on_the_results": {"notes": ["The remaining notes are on the crystal's structure and ground state.", "The ground state's band edges weren't searched for again with spin–orbit coupling, so its gap with that may be too wide."]}, "run_times": {"this_property": ["HSE06 single point with band energies, 2 runs (47 atoms): 60 s (5 k-points, bands at 2 k-points) and 65 s (7 k-points, bands at 3 k-points) on 16 vCPUs (AMD EPYC).", "HSE06+SOC single point with band energies (47 atoms, 5 k-points, bands at 2 k-points): 5.3 min on 32 vCPUs (AMD EPYC).", "Together these used 3.4 vCPU-hours."]}}